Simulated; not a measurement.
{"step": "CH3CH2CH3* → CH3CH2CH2* + H*", "face": "CsCl-type RuSi(110)", "method": "r²SCAN+rVV10 single points in two plane-wave PAW programs, our DFT code and VASP 6.6.1 (at 600 eV, mostly on its GW or hard potentials, with real-space projectors and from a rough start in RPBE), on a saddle and the minima on its two sides, as rev-vdW-DF2 made them from a learned potential's path. They share the slab of 64 atoms, the k-mesh and the smearing. Both values are without spin, so that they can be compared. rev-vdW-DF2 found no moment at the saddle, though r²SCAN may have a lower, magnetic state. The minima needn't be the lowest states of the reactants and products, and a star marks what is adsorbed. This tests the programs, and says nothing of the functional's own error.", "bonded": {"before": "no bond to the slab", "top": "C to 1 Ru; H to 1 Ru", "after": "C to 1 Ru; H to 1 Ru and 1 Si"}, "top_above_the_minimum_before_it_eV": {"our DFT code": 1.045, "VASP": 1.041, "difference": "0.004 eV, 0.4% of their mean size"}, "top_above_the_minimum_after_it_eV": {"our DFT code": 0.064, "VASP": 0.064, "difference": "0.000 eV, of values near zero"}, "run_times": ["r²SCAN+rVV10 single point on a slab in our DFT code, with a search for lower electronic states, 3 runs (75 atoms): 77 to 299 s each on 16 vCPUs (AMD EPYC, Intel Xeon)."]}